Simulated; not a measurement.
{"formula": "Sc5Al2Te2", "space_group": "Cmce", "property": "plasma frequency and Fermi velocity", "method": {"name": "r²SCAN", "program": "The DFT code and BoltzTraP2 26.3.1", "known_error": "In our tests on 28 metals, its plasma frequencies missed the measured ones by 13% in the median and were mostly too high, most of all in the magnets Fe and FeSn, at 1.7 and 2.6 times the measured."}, "notes": ["BoltzTraP2 interpolated the bands from 620 irreducible k-points. The sums over the Fermi surface are at 300 K, without spin–orbit coupling. The plasma frequency is Drude's, unscreened. All electrons are taken to have one mean free path λ, which isn't calculated. Correlations that make electrons heavier are left out.", "These are the figures of the magnetic order that is given, and can change much with that order.", "The remaining notes are on the crystal's structure and ground state.", "r²SCAN can give a metal moments that are too large, or that the real one lacks, and can choose the wrong order."], "values": {"plasma_frequency_eV": 1.73, "rms_fermi_velocity_1e5_m_per_s": 1.77, "resistivity_times_mean_free_path_1e-16_ohm_m2": 31.5, "lowest_plasma_frequency_eV": 1.38, "highest_plasma_frequency_eV": 1.92, "resistivity_times_mean_free_path_along_best_axis_1e-16_ohm_m2": 25.5, "resistivity_times_mean_free_path_along_worst_axis_1e-16_ohm_m2": 47.1, "spin_polarisation_of_current_percent": 22}, "structure": {"cell": {"a": 14.62, "b": 7.487, "c": 7.497}, "sites": [["Sc", "4a", 0, 0, 0], ["Sc", "16g", 0.1276, 0.1666, 0.3321], ["Al", "8f", 0, 0.1279, 0.6255], ["Te", "8d", 0.2054, 0, 0]], "relaxed_in": "r²SCAN", "starting_structure": "a guess, made by putting other elements into another crystal's structure, and relaxing or resizing it with learned potentials"}, "ground_state": {"method": "r²SCAN", "program": "dft", "energy_above_hull_meV_per_atom": 0, "magnetic_order": "ferromagnetic"}, "notes_on_the_results": {"notes": ["The plasma frequency is 1.92 eV along c, 1.84 along b and 1.38 along a, with a root mean square of 1.73.", "The resistivity times λ is 25.5 × 10⁻¹⁶ Ω m² along c, 28.6 along b and 47.1 along a, with a harmonic mean of 31.5.", "The mean plasma frequency is 1.35 eV for the majority spin and 1.08 eV for the minority spin, which add in squares. In these sums the two spins have 0.52 and 0.31 states per eV and atom, with root-mean-square velocities of 1.75 and 1.81 × 10⁵ m/s. With one relaxation time, the current's spin polarisation is 22%, in favour of the majority spin."]}, "run_times": {"this_property": ["r²SCAN single point with band energies, 7 runs (18 atoms, 288 k-points, spin-polarised): from 53 s (bands at 42 k-points) to 2.5 min (bands at 620 k-points) on 16 vCPUs (AMD EPYC), summing to 12 min.", "BoltzTraP2, band interpolation and Boltzmann transport, 4 runs (18 atoms, 16 bands): from 3 s (42 irreducible k-points) to 5 s (620 irreducible k-points) on 4 vCPUs (AMD EPYC), summing to 17 s.", "Together these used 3.2 vCPU-hours."]}}